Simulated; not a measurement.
{"series": "The size of an interstitial Si in crystals with a gap, at the charge 0", "what_changes": "the host", "about": "These values are gathered from the members' own records, and the series may have further members that aren't given here. A pair of members is compared in the methods that have both. The methods disagree on it if two put it in opposite orders, each by more than any stated margin, and it's otherwise too close to tell if one is within that margin. Signs are counted likewise. A percentage is null where the mean size is within the margin. Agreement between methods doesn't show that they're right.", "quantities": [{"quantity": "the relaxation volume, in Å³", "methods_and_checks": ["Plane-wave PAW DFT, from supercells' stresses, with each method on its own lattice. Against measurements, and as a share of their mean size, HSE06 missed the volumes of 12 dopants in Si, Ge, GaAs and diamond by 20% on average, the pressure shifts of 16 levels in Si, Ge, GaAs and InP by 19%, and the traceless dipoles of 6 defects in Si and diamond by 26%, with every clear sign right. Most of those levels' shifts are largely the band's own. No other host was checked, and so no oxide or nitride."], "members": [{"member": "4H-SiC", "HSE06": 15.1, "DD-r²SCAN": 15.1, "r²SCAN": 15.4}, {"member": "SiGe ordered as zinc blende"}, {"member": "silicon", "HSE06": 12.5, "DD-r²SCAN": 12.4, "r²SCAN": 12.2}, {"member": "β-Si3N4", "HSE06": 5.2, "DD-r²SCAN": 5.3, "r²SCAN": 5.6}]}]}